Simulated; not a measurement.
{"material": "I4/mmm SrGa₄(101) on P-3m1 SbTe(0001)", "family": "metals on semiconductors and insulators", "design": {"substrate": "SbTe", "film": "SrGa4", "fit": 1}, "method": "Our DFT code. r²SCAN+rVV10 with PAW at 480 eV and a dipole correction, on two stoichiometric slabs that meet at one interface, in vacuum. A metal's slab is about 12 Å thick, and another's about 18 to 22 Å, or less in the densest crystals. The learned potential PET-MAD, with D3, thins the strained film, relaxes each slab's far face, and searches the placings of a few stored endings. It moves a magnetic metal, and some other magnets, only as a whole, and those thin as a usual metal does. For up to three pairs of endings, DFT then relaxes up to 6 Å on each side of the interface, with the rest of the film rigid, and the same atoms of each slab alone. The values are those of the pair with the highest work of separation less the cost of its two cuts, which is the potential's less what the bare slabs gain in DFT. Band edges are the unstrained bulk crystals' in HSE06, plus spin–orbit shifts from r²SCAN in VASP where an element is as heavy as Cu (in a magnet, only with Se, Br, Te or I). They are lined up by the atoms' potentials in each slab's middle, and followed to the interface along any field there. Where a metal's carriers enter r²SCAN's own bands, they are read just behind the relaxed atoms. The crystals were relaxed once beforehand in VASP's r²SCAN+rVV10, and PET-MAD ranked their faces.", "check_against_measurements": {"summary": "The barriers were compared with published measurements on 249 pairs, whatever face was measured and with a pair's two barriers related by its measured gap, and were 0.45 eV off for electrons and 0.53 for holes (root mean square), with the largest misses on wide gaps. Their differences between two substrates under one metal beat predicting none, though for electrons only narrowly without the gaps of over 5 eV, but those between two metals on one substrate didn't: they were 0.44 eV off against 0.38, though 70% of those measured at 0.2 eV or more had the right sign. The works were compared with those of 62 pairs, mostly from liquid drops on ceramics or glass and then raised by 28% (the median by which the solid metals' calculated surface energies exceed their liquids' measured surface tensions), and were 0.76 J/m² too high on average, most of all on nitrides, SiC and diamond, and their differences were worse than predicting none (1.04 against 0.54 J/m²). The dipole is unchecked. Where two metals' barriers were calculated to differ by 0.65 eV or more, the measured difference was typically a third of that, so a ranking of metals is the calculation's, and may not hold in real contacts. The 25 electron barriers that were calculated at 0.6 eV or less, with 1.5 eV or more for holes, were 0.5 eV too low on average. About a fifth of the library was added after this comparison: most of its magnets, ordered alloys and semimetals, every crystal of over 24 atoms, and those with Pr, Nd or a noble gas. Eleven electron barriers with those metals, seven of them Cr's, were then 0.77 eV off, or 0.43 without Cr on BN, which was 2.2 eV too low. Three more were stopped unfinished.", "properties": {"electron barrier": {"bar": "missed, with an error in a change of substrate of 0.63 eV, against a bar of 0.40 and 1.31 for predicting no change", "least_change_taken_as_resolved": "0.65 eV"}, "hole barrier": {"bar": "missed, with an error in a change of substrate of 0.80 eV, against a bar of 0.40 and 1.71 for predicting no change", "least_change_taken_as_resolved": "0.8 eV"}}, "failed": {"a barrier's change between two metals on one substrate": "an error of 0.44 eV, against a bar of 0.40 and 0.38 for predicting no change", "work of separation": "an error in a change of 1.04 J/m², against a bar of 0.45 and 0.54 for predicting no change"}}, "known_limit": "Against measurements of liquid metals on crystals with a gap, this method's works of separation did worse than predicting no change. They are those of ideal, clean faces, and can be many times the measured ones, above all on diamond, SiC and nitrides.", "no_result": "The band edges of bulk SbTe couldn't be calculated, so no DFT was run on the interface. The electrons did not reach self-consistency.", "run_times": ["r²SCAN+rVV10 potentials and edges of a bulk crystal in our DFT code (12 atoms): 6 s on 16 vCPUs (AMD EPYC).", "HSE06 band edges of a bulk crystal in our DFT code (12 atoms): 38 s on 16 vCPUs (AMD EPYC).", "a step, with no result: 763 s on 16 vCPUs (AMD EPYC).", "structure search with the learned potential PET-MAD and D3 (171 atoms): 217 s on 16 vCPUs (AMD EPYC)."]}